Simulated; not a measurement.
{"series": "Adsorption of the silanes on hydroxylated α-Al₂O₃(0001), with 15.3 bridging OH per nm²", "what_changes": "the number of Si", "about": "These values are gathered from the members' own records, and the series may have further members that aren't given here. A pair of members is compared in the methods that have both. The methods disagree on it if two put it in opposite orders, each by more than any stated margin, and it's otherwise too close to tell if one is within that margin. Signs are counted likewise. A percentage is null where the mean size is within the margin. Agreement between methods doesn't show that they're right.", "quantities": [{"quantity": "adsorption energy, in eV", "methods_and_checks": ["Plane-wave PAW DFT, with one adsorbate in a periodic slab's cell. A learned potential proposed the poses, r²SCAN+rVV10 relaxed the best, and the other functionals took its lowest structure, which they relaxed again on metals and left as it was elsewhere, so another form may be lower in them. Each value is for the lowest structure found in which the adsorbate stays whole, counted from the clean slab and the free adsorbate, and is negative for binding. A member that reacted in every start, or in effect in its lowest structure, is missing. Reactions weren't searched for and no barrier was calculated, so a member with no remark on a lower product may be only metastable too. Members can also differ in their cell, as each one's coverage shows, and unlike surfaces in their slab's thickness and in how fully they're ended."], "members": [{"member": "SiH4", "note": "0.7 per nm²; no bond to the surface; its class is unchecked against measurements", "r²SCAN+rVV10": -0.3, "rev-vdW-DF2": -0.28, "RPBE-D3": -0.33, "HSE06-D3": -0.37, "ωB97M-V": -0.34}, {"member": "Si2H6", "note": "0.7 per nm²; no bond to the surface; its class is unchecked against measurements", "r²SCAN+rVV10": -0.39, "rev-vdW-DF2": -0.36, "RPBE-D3": -0.42, "HSE06-D3": -0.5, "ωB97M-V": -0.44}, {"member": "Si3H8", "note": "0.7 per nm²; no bond to the surface; its class is unchecked against measurements", "r²SCAN+rVV10": -0.52, "rev-vdW-DF2": -0.48, "RPBE-D3": -0.55, "HSE06-D3": -0.7, "ωB97M-V": -0.58}, {"member": "Si5H12", "note": "0.7 per nm²; no bond to the surface; its class is unchecked against measurements", "r²SCAN+rVV10": -0.51, "rev-vdW-DF2": -0.47, "RPBE-D3": -0.56, "HSE06-D3": -0.73, "ωB97M-V": -0.6}], "agreement": {"margin": 0.05, "all methods": {"on_each_member's_sign": {"agree": 4, "disagree": 0}, "on_each_pair's_order": {"agree": 5, "disagree": 0, "too_close_to_tell": 1}}, "rev-vdW-DF2 against r²SCAN+rVV10": {"on_each_member's_sign": {"agree": 4, "disagree": 0}, "on_each_pair's_order": {"agree": 5, "disagree": 0, "too_close_to_tell": 1}, "mean_difference": 0.0325, "mean_absolute_difference_as_percent_of_the_mean_size": 7.6, "mean_absolute_difference_in_changes_between_members_as_percent_of_their_mean_size": 9.0}, "RPBE-D3 against r²SCAN+rVV10": {"on_each_member's_sign": {"agree": 4, "disagree": 0}, "on_each_pair's_order": {"agree": 5, "disagree": 0, "too_close_to_tell": 1}, "mean_difference": -0.035, "mean_absolute_difference_as_percent_of_the_mean_size": 8.1, "mean_absolute_difference_in_changes_between_members_as_percent_of_their_mean_size": 7.7}, "HSE06-D3 against r²SCAN+rVV10": {"on_each_member's_sign": {"agree": 4, "disagree": 0}, "on_each_pair's_order": {"agree": 5, "disagree": 0, "too_close_to_tell": 1}, "mean_difference": -0.145, "mean_absolute_difference_as_percent_of_the_mean_size": 33.7, "mean_absolute_difference_in_changes_between_members_as_percent_of_their_mean_size": 66.7}, "ωB97M-V against r²SCAN+rVV10": {"on_each_member's_sign": {"agree": 4, "disagree": 0}, "on_each_pair's_order": {"agree": 5, "disagree": 0, "too_close_to_tell": 1}, "mean_difference": -0.06, "mean_absolute_difference_as_percent_of_the_mean_size": 14.0, "mean_absolute_difference_in_changes_between_members_as_percent_of_their_mean_size": 20.5}}}]}